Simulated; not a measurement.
{"formula": "CaAu2In5", "space_group": "Immm", "property": "Bader charges", "method": {"name": "r²SCAN, with Bader's analysis of the density", "program": "our DFT code", "known_error": "In our tests on over 100 crystals, our DFT code's and VASP's mean charges of an element differed by 0.01 e in the median, and by about 0.3 e at most, in perchlorates, where our DFT code's match a calculation with all the electrons."}, "notes": ["Sites are numbered by element in the order of the structure's list, and are given only where an element's atoms differ by 0.05 e or more.", "A Bader charge is not an oxidation state: in a salt it's usually smaller, and in an alloy it also counts how the atoms share the space.", "Our own script averages the atoms' charges, and gives any maximum of the density on a bond between two like atoms of a non-metal or metalloid to those atoms.", "Electrons between the atoms, as in an electride, count as an atom's unless the density has a maximum there.", "The values leave out spin–orbit coupling."], "values": {"mean_charges_e": {"Ca": 1.47, "Au": -1.23, "In": 0.2}, "charges_of_unlike_sites_e": {"In1": 0.05, "In2": 0.23}, "mean_basin_volumes_Å3": {"Ca": 16.2, "Au": 28.8, "In": 23.7}}, "structure": {"cell": {"a": 4.34, "b": 8.382, "c": 10.566}, "sites": [["Ca", "2a", 0, 0, 0], ["Au", "4j", 0.5, 0, 0.2276], ["In", "2d", 0.5, 0, 0.5], ["In", "8l", 0, 0.19, 0.3519]], "relaxed_in": "r²SCAN", "starting_structure": "a guess, made by putting other elements into a known structure and scaling its cell"}, "ground_state": {"method": "r²SCAN", "program": "our DFT code", "energy_above_hull_meV_per_atom": 70, "magnetic_order": "none"}, "run_times": {"this_property": ["Our DFT code, r²SCAN single point with Bader charges (8 atoms, 540 k-points): 25 s on 4 vCPUs (AMD EPYC)."]}}